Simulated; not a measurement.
{"material": "R-3m KLaO₂(10-14) on Pmc2₁ ScAlN₂(010) [wurtzite (10-10)]", "family": "junctions of semiconductors and insulators", "design": {"substrate": "ScAlN2", "film": "KLaO2", "fit": 1}, "method": "One abrupt interface between two stoichiometric slabs in vacuum, at 0 K, with the film strained to the substrate. Indices are on the axes of each space group's standard setting. Each crystal was relaxed beforehand in r²SCAN+rVV10 in VASP. The learned potential PET-MAD ranked its faces and endings, and with D3 chose the arrangement, and but for magnetic metals and some other magnets set the film's thinning and inner displacements and each slab's far face, which DFT holds as they are. r²SCAN+rVV10 in our DFT code (PAW, 480 eV, dipole correction) relaxed up to 6 Å on each side of the interface, and the same atoms of each slab alone, for up to three pairs of endings. The values are those of the pair with the highest work of separation less the cost of its two cuts, which is the potential's less what the bare slabs gain in DFT. Band edges are those of the unstrained bulk crystals in HSE06, plus any spin–orbit shift from r²SCAN in VASP, lined up by the atoms' potentials in each slab's middle, and followed to the interface along any field there.", "check_against_measurements": {"summary": "The valence offsets were compared with published measurements on 103 pairs, whatever face was measured, and the conduction offsets on 40, many of them derived from measured gaps. They were 0.91 and 0.93 eV off (root mean square). Half of the valence offsets were within 0.38 eV, but 19 missed by over 1 eV, and the worst by 3.9 eV. Sorted afterwards, those with a face that is said to be made neutral by a partly filled plane, or with a warning of a field, did no better than predicting no change, and those with a gap of over 6 eV were about 1.2 eV off. The work and the dipole are unchecked. About a fifth of the library was added after this comparison: most of its magnets, ordered alloys and semimetals, every crystal of over 24 atoms, and those with Pr, Nd or a noble gas.", "properties": {"valence offset": {"bar": "missed, with a mean error in a change of 0.92 eV, against a bar of 0.35 and 1.76 for predicting no change", "least_change_taken_as_resolved": "0.95 eV"}, "conduction offset": {"bar": "missed, with a mean error in a change of 0.70 eV, against a bar of 0.35 and 1.42 for predicting no change", "least_change_taken_as_resolved": "0.95 eV"}}}, "known_limit": "Our DFT code often warns that a k-mesh, which is shifted off Γ, lacks the crystal's symmetry. For 107 bulk crystals with that warning, the HSE06 gaps were within 0.1 eV of VASP's. Its effect on the slabs is untested.", "warnings": ["Under this face, ScAlN₂'s ordered cell has planes with unlike shares of Sc and Al, where a random alloy's are alike. So its bare levels and the values belong to this ordering and ending, and needn't be the alloy's.", "ScAlN₂ is a small ordered cell, which stands for a crystal whose mixed atoms are usually disordered. Its gap and band edges may differ from a random one's by a few tenths of an eV.", "Nothing tests how far the two crystals would react in time, or whether this interface could be grown. Other faces, endings or oxygen contents can give very different values."], "substrate": {"formula": "ScAlN2", "space_group": "Pmc2_1", "lattice_lengths_A": [3.322, 5.916, 4.934], "face": "(010)", "cells_in_the_ending": 1, "outer_planes_before_relaxing": "ScN, AlN at 1.0 Å, AlN at 2.8 Å", "on_the_relaxed_bare_face": "each element's outermost atom lies at a depth of 0.0 Å for Sc, 0.0 Å for N and 0.9 Å for Al", "hse06_gap_eV": 4.21, "r2scan_rvv10_gap_without_spin_orbit_coupling_eV": 3.37, "spin_orbit_coupling_included": false, "bare_ionisation_energy_eV": 4.51, "bare_electron_affinity_eV": 0.3}, "film": {"formula": "KLaO2", "space_group": "R-3m", "lattice_lengths_A": [3.703, 3.703, 18.497], "face": "(10-14)", "cells_in_the_ending": 1, "outer_planes_before_relaxing": "KLaO, O at 0.4 Å, KLaO at 2.8 Å", "on_the_relaxed_bare_face": "each element's outermost atom lies at a depth of 0.0 Å for K, 0.1 Å for O and 0.2 Å for La", "note": "The lattice lengths are the unstrained crystal's, and the bare levels the strained film's.", "hse06_gap_eV": 5.13, "r2scan_rvv10_gap_without_spin_orbit_coupling_eV": 4.18, "spin_orbit_coupling_included": true, "bare_ionisation_energy_eV": 4.69, "bare_electron_affinity_eV": -0.44}, "fit": "3 cells of KLaO₂(10-14) on 5 of ScAlN₂(010), with [3-2-1-1] along [201], in 81.9 Å² and 244 atoms; the film is strained by +0.2% and −1.9% in the plane and +0.9% along its normal", "values": {"valence_offset_eV": -1.99, "conduction_offset_eV": -1.07, "work_of_separation_J_per_m2": 1.18, "shortest_distance_across_A": 2.13, "interface_dipole_eV": -1.82, "alignment": "staggered (type II), with the lower conduction edge in KLaO₂ and the higher valence edge in ScAlN₂"}, "standard_errors": {}, "definitions": {"valence_offset_eV": "The film's valence edge less the substrate's.", "conduction_offset_eV": "The film's conduction edge less the substrate's.", "work_of_separation_J_per_m2": "The energy to part the interface into two relaxed slabs, with the film still strained.", "shortest_distance_across_A": "The shortest distance between an atom of the substrate and one of the film.", "interface_dipole_eV": "How far joining raises the film's levels against the substrate's, from where a common vacuum level puts them."}, "search": ["the learned potential PET-MAD, with D3's dispersion, relaxed 32 placings, and has a work of separation of 1.24 J/m² for this one", "ScAlN₂ ends, before relaxing and in one cell of its face, in ScN, AlN at 1.0 Å, AlN at 2.8 Å", "KLaO₂ ends, before relaxing and in one cell of its face, in KLaO, O at 0.4 Å, KLaO at 2.8 Å", "ScAlN₂'s indices are on its ordered cell's axes, and its (010) is the (10-10) face of its parent wurtzite"], "other_endings": [], "bonding": "shortest distance across 2.13 Å (O–Sc, the film's atom first); contacts within 1.17 times their covalent radii and 0.7 Å of both atoms' shortest: O–Sc 6.1 per nm² at 2.13–2.30 Å, La–N 3.7 per nm² at 2.38–2.81 Å, K–N 2.4 per nm² at 2.74–2.77 Å, La–Al 1.2 per nm² at 3.17 Å, K–Al 1.2 per nm² at 3.28 Å", "structure": {"cell_A": [[-6.643, 4.934, 0.0], [-3.322, -9.868, 0.0], [0.0, 0.0, 53.76]], "symbols": "Sc N Al N N Al N Sc Sc N Al N N Al N Sc Sc N Al N N Al N Sc Sc N Al N N Al N Sc Sc N Al N N Al N Sc Sc N Al N N Al N Sc Sc N Al N N Al N Sc Sc N Al N N Al N Sc Sc N Al N N Al N Sc Sc N Al N N Al N Sc Sc N Al N N Al N Sc Sc N Al N N Al N Sc Sc N Al N N Al N Sc Sc N Al N N Al N Sc Sc N Al N N Al N Sc Sc N Al N N Al N Sc Sc N Al N N Al N Sc Sc N Al N N Al N Sc Sc N Al N N Al N Sc Sc N Al N N Al N Sc O K La O O K La O O K La O O K La O O K La O O K La O O K La O O K La O O K La O O K La O O K La O O K La O O K La O O K La O O K La O O K La O O K La O O K La O O K La O O K La O O K La O", "substrate_atoms": 160, "positions_from_the_learned_potential_A": [[-6.65, -4.96, 6.87], [-6.65, -2.07, 6.89], [-4.99, -2.5, 7.73], [-4.99, -4.42, 7.87], [-4.99, -1.96, 9.54], [-4.99, -0.09, 9.66], [-6.65, -4.63, 10.57], [-6.65, -2.46, 10.62], [-6.64, -4.93, 12.68], [-6.64, -2.16, 12.73], [-4.98, -2.56, 13.66], [-4.98, -4.44, 13.78], [-4.98, -1.97, 15.43], [-4.98, -0.09, 15.55], [-6.64, -4.63, 16.48], [-6.64, -2.46, 16.53], [-6.64, -4.93, 18.6], [-6.64, -2.16, 18.65], [-4.98, -2.56, 19.58], [-4.98, -4.44, 19.69], [-4.98, -1.97, 21.35], [-4.98, -0.09, 21.47], [-6.64, -4.63, 22.39], [-6.64, -2.46, 22.44], [-6.67, -4.93, 24.51], [-6.64, -2.19, 24.54], [-4.95, -2.61, 25.37], [-4.98, -4.48, 25.55], [-4.86, -1.95, 27.08], [-4.96, -0.06, 27.27], [-6.66, -4.5, 28.32], [-6.42, -2.44, 28.18], [-6.65, -0.03, 6.87], [-6.65, 2.86, 6.89], [-4.99, 2.43, 7.73], [-4.99, 0.51, 7.87], [-4.99, 2.97, 9.54], [-8.31, -5.02, 9.66], [-6.65, 0.31, 10.57], [-6.65, 2.47, 10.62], [-6.64, 0.0, 12.68], [-6.64, 2.77, 12.73], [-4.98, 2.38, 13.66], [-4.98, 0.5, 13.78], [-4.98, 2.96, 15.43], [-8.3, -5.03, 15.55], [-6.64, 0.31, 16.48], [-6.64, 2.47, 16.53], [-6.64, 0.0, 18.6], [-6.64, 2.77, 18.65], [-4.98, 2.38, 19.58], [-4.98, 0.5, 19.69], [-4.98, 2.96, 21.35], [-8.3, -5.03, 21.47], [-6.64, 0.31, 22.39], [-6.64, 2.47, 22.44], [-6.62, -0.01, 24.49], [-6.63, 2.81, 24.56], [-5.0, 2.45, 25.55], [-4.98, 0.57, 25.55], [-5.02, 2.98, 27.41], [-8.32, -4.96, 27.48], [-6.54, 0.31, 28.31], [-6.82, 2.46, 28.37], [-3.33, -4.96, 6.87], [-3.33, -2.07, 6.89], [-1.67, -2.5, 7.73], [-1.67, -4.42, 7.87], [-1.67, -1.96, 9.54], [-1.67, -0.09, 9.66], [-3.33, -4.63, 10.57], [-3.33, -2.46, 10.62], [-3.32, -4.93, 12.68], [-3.32, -2.16, 12.73], [-1.66, -2.56, 13.66], [-1.66, -4.44, 13.78], [-1.66, -1.97, 15.43], [-1.66, -0.09, 15.55], [-3.32, -4.63, 16.48], [-3.32, -2.46, 16.53], [-3.32, -4.93, 18.6], [-3.32, -2.16, 18.65], [-1.66, -2.56, 19.58], [-1.66, -4.44, 19.69], [-1.66, -1.97, 21.35], [-1.66, -0.09, 21.47], [-3.32, -4.63, 22.39], [-3.32, -2.46, 22.44], [-3.3, -4.96, 24.51], [-3.3, -2.17, 24.5], [-1.65, -2.56, 25.43], [-1.63, -4.44, 25.56], [-1.69, -1.98, 27.18], [-1.68, -0.08, 27.34], [-3.31, -4.65, 28.2], [-3.35, -2.52, 28.32], [-3.33, -0.03, 6.87], [-6.65, -7.01, 6.89], [-4.99, -7.44, 7.73], [-1.67, 0.51, 7.87], [-4.99, -6.9, 9.54], [-4.99, -5.02, 9.66], [-3.33, 0.31, 10.57], [-6.65, -7.4, 10.62], [-3.32, 0.0, 12.68], [-6.64, -7.09, 12.73], [-4.98, -7.49, 13.66], [-1.66, 0.5, 13.78], [-4.98, -6.9, 15.43], [-4.98, -5.03, 15.55], [-3.32, 0.31, 16.48], [-6.64, -7.4, 16.53], [-3.32, 0.0, 18.6], [-6.64, -7.09, 18.65], [-4.98, -7.49, 19.58], [-1.66, 0.5, 19.69], [-4.98, -6.9, 21.35], [-4.98, -5.03, 21.47], [-3.32, 0.31, 22.39], [-6.64, -7.4, 22.44], [-3.32, 0.02, 24.49], [-6.65, -7.07, 24.58], [-5.01, -7.46, 25.53], [-1.68, 0.53, 25.58], [-5.07, -6.9, 27.35], [-5.04, -4.99, 27.36], [-3.35, 0.22, 28.29], [-3.36, 2.31, 28.47], [-6.65, 4.9, 6.87], [-3.33, -7.01, 6.89], [-8.31, -2.5, 7.73], [-8.31, -4.42, 7.87], [-8.31, -1.96, 9.54], [-8.31, -0.09, 9.66], [-3.33, -9.56, 10.57], [-3.33, -7.4, 10.62], [-3.32, -9.86, 12.68], [-3.32, -7.09, 12.73], [-8.3, -2.56, 13.66], [-8.3, -4.44, 13.78], [-8.3, -1.97, 15.43], [-8.3, -0.09, 15.55], [-3.32, -9.56, 16.48], [-3.32, -7.4, 16.53], [-3.32, -9.86, 18.6], [-3.32, -7.09, 18.65], [-8.3, -2.56, 19.58], [-8.3, -4.44, 19.69], [-8.3, -1.97, 21.35], [-8.3, -0.09, 21.47], [-3.32, -9.56, 22.39], [-3.32, -7.4, 22.44], [-3.33, -9.83, 24.52], [-3.32, -7.12, 24.59], [-8.29, -2.58, 25.51], [-8.31, -4.46, 25.64], [-8.23, -1.94, 27.27], [-8.24, -0.05, 27.36], [-3.4, -9.4, 28.3], [-3.28, -7.12, 28.34], [-4.7, -4.0, 46.78], [-4.03, -1.28, 46.89], [-5.71, 2.11, 46.71], [-6.64, -0.2, 46.52], [-2.27, -4.72, 44.37], [-4.89, -3.66, 44.09], [-6.53, -0.4, 44.15], [-4.18, -0.97, 43.89], [-6.46, -0.54, 41.67], [-5.76, 2.16, 41.46], [-4.09, -1.13, 41.46], [-5.05, -3.36, 41.25], [-7.32, -2.96, 39.01], [-6.61, -0.26, 38.8], [-4.95, -3.55, 38.8], [-2.58, -4.14, 38.59], [-4.85, -3.74, 36.35], [-4.14, -1.04, 36.14], [-5.8, 2.25, 36.14], [-6.75, 0.01, 35.93], [-2.45, -4.54, 33.7], [-4.92, -3.37, 33.5], [-6.66, -0.19, 33.54], [-4.27, -0.56, 32.94], [-6.84, -0.53, 31.31], [-2.29, -4.28, 30.7], [-7.61, -2.83, 30.96], [-5.04, -2.46, 29.93], [-1.38, -2.35, 46.78], [-0.71, 0.37, 46.89], [-5.71, -6.11, 46.71], [-3.32, 1.45, 46.52], [-5.59, 1.86, 44.37], [-1.57, -2.01, 44.09], [-3.21, 1.25, 44.15], [-4.18, -9.19, 43.89], [-3.14, 1.11, 41.67], [-5.76, -6.06, 41.46], [-0.77, 0.52, 41.46], [-1.73, -1.72, 41.25], [-3.99, -1.32, 39.01], [-3.29, 1.38, 38.8], [-1.62, -1.91, 38.8], [-5.9, 2.43, 38.59], [-1.52, -2.1, 36.35], [-0.82, 0.6, 36.14], [-5.8, -5.98, 36.14], [-3.43, 1.65, 35.93], [-5.74, 2.08, 33.74], [-1.74, -1.78, 33.4], [-3.32, 1.58, 33.37], [-4.42, -8.91, 33.35], [-3.25, 1.88, 30.69], [-5.64, 2.73, 31.25], [-4.75, -0.29, 30.44], [-1.28, -1.91, 30.11], [-8.02, -5.64, 46.78], [-7.35, -2.92, 46.89], [-2.39, -4.47, 46.71], [-3.32, -6.77, 46.52], [-5.59, -6.36, 44.37], [-8.21, -5.3, 44.09], [-3.21, -6.98, 44.15], [-7.5, -2.61, 43.89], [-3.14, -7.12, 41.67], [-2.43, -4.42, 41.46], [-7.42, -2.77, 41.46], [-8.37, -5.01, 41.25], [-0.67, 0.33, 39.01], [-3.29, -6.84, 38.8], [-8.27, -5.2, 38.8], [-5.9, -5.79, 38.59], [-8.17, -5.39, 36.35], [-7.46, -2.69, 36.14], [-2.48, -4.33, 36.14], [-3.43, -6.57, 35.93], [-5.61, -6.06, 33.68], [-8.37, -5.06, 33.73], [-3.36, -6.8, 33.52], [-7.64, -2.49, 33.32], [-3.15, -7.07, 30.49], [-5.41, -5.48, 30.6], [-0.92, 0.44, 30.52], [-8.71, -4.7, 31.3]], "relaxed_positions_A": [[-6.65, -4.96, 6.87], [-6.65, -2.07, 6.89], [-4.99, -2.5, 7.73], [-4.99, -4.42, 7.87], [-4.99, -1.96, 9.54], [-4.99, -0.09, 9.66], [-6.65, -4.63, 10.57], [-6.65, -2.46, 10.62], [-6.64, -4.93, 12.68], [-6.64, -2.16, 12.73], [-4.98, -2.56, 13.66], [-4.98, -4.44, 13.78], [-4.98, -1.97, 15.43], [-4.98, -0.09, 15.55], [-6.64, -4.63, 16.48], [-6.64, -2.46, 16.53], [-6.64, -4.93, 18.6], [-6.64, -2.16, 18.65], [-4.98, -2.56, 19.58], [-4.98, -4.44, 19.69], [-4.98, -1.97, 21.35], [-4.98, -0.09, 21.47], [-6.64, -4.63, 22.39], [-6.64, -2.46, 22.44], [-6.66, -4.94, 24.51], [-6.64, -2.18, 24.55], [-4.95, -2.61, 25.38], [-4.98, -4.48, 25.57], [-4.87, -1.96, 27.09], [-4.96, -0.07, 27.27], [-6.65, -4.51, 28.33], [-6.42, -2.46, 28.21], [-6.65, -0.03, 6.87], [-6.65, 2.86, 6.89], [-4.99, 2.43, 7.73], [-4.99, 0.51, 7.87], [-4.99, 2.97, 9.54], [-8.31, -5.02, 9.66], [-6.65, 0.31, 10.57], [-6.65, 2.47, 10.62], [-6.64, 0.0, 12.68], [-6.64, 2.77, 12.73], [-4.98, 2.38, 13.66], [-4.98, 0.5, 13.78], [-4.98, 2.96, 15.43], [-8.3, -5.03, 15.55], [-6.64, 0.31, 16.48], [-6.64, 2.47, 16.53], [-6.64, 0.0, 18.6], [-6.64, 2.77, 18.65], [-4.98, 2.38, 19.58], [-4.98, 0.5, 19.69], [-4.98, 2.96, 21.35], [-8.3, -5.03, 21.47], [-6.64, 0.31, 22.39], [-6.64, 2.47, 22.44], [-6.62, -0.01, 24.49], [-6.63, 2.81, 24.56], [-4.99, 2.44, 25.55], [-4.97, 0.56, 25.55], [-5.01, 2.97, 27.41], [-8.31, -4.98, 27.49], [-6.53, 0.32, 28.32], [-6.82, 2.47, 28.39], [-3.33, -4.96, 6.87], [-3.33, -2.07, 6.89], [-1.67, -2.5, 7.73], [-1.67, -4.42, 7.87], [-1.67, -1.96, 9.54], [-1.67, -0.09, 9.66], [-3.33, -4.63, 10.57], [-3.33, -2.46, 10.62], [-3.32, -4.93, 12.68], [-3.32, -2.16, 12.73], [-1.66, -2.56, 13.66], [-1.66, -4.44, 13.78], [-1.66, -1.97, 15.43], [-1.66, -0.09, 15.55], [-3.32, -4.63, 16.48], [-3.32, -2.46, 16.53], [-3.32, -4.93, 18.6], [-3.32, -2.16, 18.65], [-1.66, -2.56, 19.58], [-1.66, -4.44, 19.69], [-1.66, -1.97, 21.35], [-1.66, -0.09, 21.47], [-3.32, -4.63, 22.39], [-3.32, -2.46, 22.44], [-3.3, -4.97, 24.51], [-3.3, -2.16, 24.51], [-1.65, -2.57, 25.43], [-1.63, -4.45, 25.57], [-1.68, -1.99, 27.18], [-1.68, -0.09, 27.34], [-3.31, -4.65, 28.21], [-3.34, -2.53, 28.34], [-3.33, -0.03, 6.87], [-6.65, -7.01, 6.89], [-4.99, -7.44, 7.73], [-1.67, 0.51, 7.87], [-4.99, -6.9, 9.54], [-4.99, -5.02, 9.66], [-3.33, 0.31, 10.57], [-6.65, -7.4, 10.62], [-3.32, 0.0, 12.68], [-6.64, -7.09, 12.73], [-4.98, -7.49, 13.66], [-1.66, 0.5, 13.78], [-4.98, -6.9, 15.43], [-4.98, -5.03, 15.55], [-3.32, 0.31, 16.48], [-6.64, -7.4, 16.53], [-3.32, 0.0, 18.6], [-6.64, -7.09, 18.65], [-4.98, -7.49, 19.58], [-1.66, 0.5, 19.69], [-4.98, -6.9, 21.35], [-4.98, -5.03, 21.47], [-3.32, 0.31, 22.39], [-6.64, -7.4, 22.44], [-3.32, 0.02, 24.5], [-6.65, -7.07, 24.58], [-5.01, -7.47, 25.53], [-1.67, 0.52, 25.59], [-5.06, -6.91, 27.35], [-5.03, -5.01, 27.37], [-3.34, 0.22, 28.29], [-3.36, 2.32, 28.47], [-6.65, 4.9, 6.87], [-3.33, -7.01, 6.89], [-8.31, -2.5, 7.73], [-8.31, -4.42, 7.87], [-8.31, -1.96, 9.54], [-8.31, -0.09, 9.66], [-3.33, -9.56, 10.57], [-3.33, -7.4, 10.62], [-3.32, -9.86, 12.68], [-3.32, -7.09, 12.73], [-8.3, -2.56, 13.66], [-8.3, -4.44, 13.78], [-8.3, -1.97, 15.43], [-8.3, -0.09, 15.55], [-3.32, -9.56, 16.48], [-3.32, -7.4, 16.53], [-3.32, -9.86, 18.6], [-3.32, -7.09, 18.65], [-8.3, -2.56, 19.58], [-8.3, -4.44, 19.69], [-8.3, -1.97, 21.35], [-8.3, -0.09, 21.47], [-3.32, -9.56, 22.39], [-3.32, -7.4, 22.44], [-3.32, -9.84, 24.53], [-3.31, -7.11, 24.59], [-8.29, -2.58, 25.52], [-8.31, -4.46, 25.65], [-8.22, -1.95, 27.29], [-8.23, -0.07, 27.37], [-3.39, -9.41, 28.31], [-3.28, -7.15, 28.35], [-4.71, -3.99, 46.79], [-4.04, -1.27, 46.9], [-5.73, 2.12, 46.72], [-6.65, -0.19, 46.53], [-2.28, -4.71, 44.38], [-4.91, -3.65, 44.09], [-6.55, -0.39, 44.16], [-4.19, -0.96, 43.9], [-6.48, -0.53, 41.68], [-5.77, 2.17, 41.47], [-4.11, -1.12, 41.47], [-5.06, -3.36, 41.26], [-7.33, -2.96, 39.02], [-6.62, -0.26, 38.81], [-4.96, -3.55, 38.81], [-2.59, -4.14, 38.6], [-4.86, -3.74, 36.36], [-4.15, -1.04, 36.15], [-5.81, 2.25, 36.15], [-6.77, 0.02, 35.94], [-2.45, -4.54, 33.71], [-4.92, -3.36, 33.49], [-6.66, -0.21, 33.54], [-4.28, -0.55, 32.94], [-6.86, -0.57, 31.32], [-2.31, -4.28, 30.74], [-7.64, -2.86, 30.99], [-5.0, -2.47, 29.92], [-1.39, -2.35, 46.79], [-0.72, 0.37, 46.9], [-5.73, -6.11, 46.72], [-3.33, 1.46, 46.53], [-5.61, 1.87, 44.38], [-1.58, -2.01, 44.09], [-3.22, 1.25, 44.16], [-4.19, -9.18, 43.9], [-3.16, 1.11, 41.68], [-5.77, -6.06, 41.47], [-0.79, 0.52, 41.47], [-1.74, -1.71, 41.26], [-4.01, -1.31, 39.02], [-3.3, 1.39, 38.81], [-1.64, -1.9, 38.81], [-5.91, 2.44, 38.6], [-1.54, -2.09, 36.36], [-0.83, 0.61, 36.15], [-5.81, -5.97, 36.15], [-3.44, 1.66, 35.94], [-5.76, 2.07, 33.75], [-1.75, -1.79, 33.35], [-3.33, 1.59, 33.37], [-4.44, -8.91, 33.36], [-3.24, 1.89, 30.68], [-5.64, 2.73, 31.25], [-4.77, -0.29, 30.43], [-1.3, -1.92, 30.11], [-8.03, -5.64, 46.79], [-7.36, -2.92, 46.9], [-2.41, -4.46, 46.72], [-3.33, -6.77, 46.53], [-5.61, -6.35, 44.38], [-8.23, -5.3, 44.09], [-3.22, -6.97, 44.16], [-7.52, -2.61, 43.9], [-3.16, -7.11, 41.68], [-2.45, -4.41, 41.47], [-7.43, -2.77, 41.47], [-8.38, -5.0, 41.26], [-0.69, 0.33, 39.02], [-3.3, -6.84, 38.81], [-8.28, -5.19, 38.81], [-5.91, -5.78, 38.6], [-8.18, -5.38, 36.36], [-7.47, -2.68, 36.15], [-2.49, -4.33, 36.15], [-3.44, -6.56, 35.94], [-5.63, -6.05, 33.69], [-8.42, -5.05, 33.75], [-3.37, -6.79, 33.51], [-7.63, -2.5, 33.35], [-3.16, -7.09, 30.49], [-5.37, -5.44, 30.61], [-0.96, 0.44, 30.52], [-8.76, -4.72, 31.33]], "largest_force_eV_per_A": 0.079}, "run_times": ["structure search with the learned potential PET-MAD and D3 (244 atoms): 423 s on 16 vCPUs (AMD EPYC).", "r²SCAN+rVV10 potentials and edges of a bulk crystal in our DFT code, 2 runs (4 to 8 atoms): 4 s each on 16 vCPUs (AMD EPYC).", "HSE06 band edges of a bulk crystal in our DFT code, 2 runs (4 to 8 atoms): 5 to 6 s each on 16 vCPUs (AMD EPYC).", "r²SCAN+rVV10 relaxation of a slab in our DFT code, 3 runs (84 to 244 atoms): 46 to 368 s each on 16 vCPUs (Intel Xeon).", "r²SCAN+rVV10 single point of a slab in our DFT code, 3 runs (84 to 244 atoms): 40 to 238 s each on 16 vCPUs (AMD EPYC, Intel Xeon)."]}